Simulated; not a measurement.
{"material": "Fm-3m NbN(100) on Fm-3m Na₂S(110)", "family": "metals on semiconductors and insulators", "design": {"substrate": "Na2S", "film": "NbN", "fit": 1}, "method": "One abrupt interface between two stoichiometric slabs in vacuum, at 0 K, with the film strained to the substrate. Indices are on the axes of each space group's standard setting. Each crystal was relaxed beforehand in r²SCAN+rVV10 in VASP. The learned potential PET-MAD ranked its faces and endings, and with D3 chose the arrangement, and but for magnetic metals and some other magnets set the film's thinning and inner displacements and each slab's far face, which DFT holds as they are. r²SCAN+rVV10 in our DFT code (PAW, 480 eV, dipole correction) relaxed up to 6 Å on each side of the interface, and the same atoms of each slab alone, for up to three pairs of endings. The values are those of the pair with the highest work of separation less the cost of its two cuts, which is the potential's less what the bare slabs gain in DFT. Band edges are those of the unstrained bulk crystals in HSE06, plus any spin–orbit shift from r²SCAN in VASP, lined up by the atoms' potentials in each slab's middle, and followed to the interface along any field there.", "check_against_measurements": {"summary": "The barriers were compared with published measurements on 249 pairs, whatever face was measured and with a pair's two barriers related by its measured gap, and were 0.45 eV off for electrons and 0.53 for holes (root mean square), with the largest misses on wide gaps. Their differences between two substrates under one metal beat predicting none, though for electrons only narrowly without the gaps of over 5 eV, but those between two metals on one substrate didn't: they were 0.44 eV off against 0.38, though 70% of those measured at 0.2 eV or more had the right sign. The works were compared with those of 62 pairs, mostly from liquid drops on ceramics or glass and then raised by 28% (the median by which the solid metals' calculated surface energies exceed their liquids' measured surface tensions), and were 0.76 J/m² too high on average, most of all on nitrides, SiC and diamond, and their differences were worse than predicting none (1.04 against 0.54 J/m²). The dipole is unchecked. Where two metals' barriers were calculated to differ by 0.65 eV or more, the measured difference was typically a third of that, so a ranking of metals is the calculation's, and may not hold in real contacts. The 25 electron barriers that were calculated at 0.6 eV or less, with 1.5 eV or more for holes, were 0.5 eV too low on average. About a fifth of the library was added after this comparison: most of its magnets, ordered alloys and semimetals, every crystal of over 24 atoms, and those with Pr, Nd or a noble gas. Eleven electron barriers with those metals, seven of them Cr's, were then 0.77 eV off, or 0.43 without Cr on BN, which was 2.2 eV too low. Three more were stopped unfinished.", "properties": {"electron barrier": {"bar": "missed, with an error in a change of substrate of 0.63 eV, against a bar of 0.40 and 1.31 for predicting no change", "least_change_taken_as_resolved": "0.65 eV"}, "hole barrier": {"bar": "missed, with an error in a change of substrate of 0.80 eV, against a bar of 0.40 and 1.71 for predicting no change", "least_change_taken_as_resolved": "0.8 eV"}}, "failed": {"a barrier's change between two metals on one substrate": "an error of 0.44 eV, against a bar of 0.40 and 0.38 for predicting no change", "work of separation": "an error in a change of 1.04 J/m², against a bar of 0.45 and 0.54 for predicting no change"}}, "known_limit": "Against measurements of liquid metals on crystals with a gap, this method's works of separation did worse than predicting no change. They are those of ideal, clean faces, and can be many times the measured ones, above all on diamond, SiC and nitrides. Our DFT code often warns that a k-mesh, which is shifted off Γ, lacks the crystal's symmetry. For 107 bulk crystals with that warning, the HSE06 gaps were within 0.1 eV of VASP's. Its effect on the slabs is untested.", "warnings": ["Nothing tests how far the two crystals would react in time, or whether this interface could be grown. Other faces, endings or oxygen contents can give very different values."], "substrate": {"formula": "Na2S", "space_group": "Fm-3m", "lattice_lengths_A": [6.476, 6.476, 6.476], "face": "(110)", "cells_in_the_ending": 1, "outer_planes_before_relaxing": "Na₂S, Na₂S at 2.3 Å", "on_the_relaxed_bare_face": "each element's outermost atom lies at a depth of 0.0 Å for Na and 0.0 Å for S", "hse06_gap_eV": 3.59, "r2scan_rvv10_gap_without_spin_orbit_coupling_eV": 3.07, "spin_orbit_coupling_included": false, "bare_ionisation_energy_eV": 5.49, "bare_electron_affinity_eV": 1.9}, "film": {"formula": "NbN", "space_group": "Fm-3m", "lattice_lengths_A": [4.404, 4.404, 4.404], "face": "(100)", "cells_in_the_ending": 1, "outer_planes_before_relaxing": "NbN, NbN at 2.2 Å", "on_the_relaxed_bare_face": "each element's outermost atom lies at a depth of 0.0 Å for N and 0.3 Å for Nb", "note": "The lattice lengths are the unstrained crystal's, and the bare levels the strained film's.", "bare_work_function_eV": 3.04}, "fit": "6 cells of NbN(100) on 2 of Na₂S(110), with [011] along [001], in 59.3 Å² and 120 atoms; the film is strained by +4.0% and −2.0% in the plane and −0.1% along its normal", "values": {"electron_barrier_eV": 0.47, "hole_barrier_eV": 3.12, "work_of_separation_J_per_m2": 0.9, "shortest_distance_across_A": 2.46, "interface_dipole_eV": 0.67}, "standard_errors": {}, "definitions": {"electron_barrier_eV": "The substrate's conduction edge less the Fermi level.", "hole_barrier_eV": "The Fermi level less the substrate's valence edge.", "work_of_separation_J_per_m2": "The energy to part the interface into two relaxed slabs, with the film still strained.", "shortest_distance_across_A": "The shortest distance between an atom of the substrate and one of the film.", "interface_dipole_eV": "How far joining raises the film's levels against the substrate's, from where a common vacuum level puts them."}, "search": ["the learned potential PET-MAD, with D3's dispersion, relaxed 32 placings, and has a work of separation of 0.84 J/m² for this one", "Na₂S ends, before relaxing and in one cell of its face, in Na₂S, Na₂S at 2.3 Å", "NbN ends, before relaxing and in one cell of its face, in NbN, NbN at 2.2 Å"], "other_endings": [], "bonding": "shortest distance across 2.46 Å (N–Na, the film's atom first); contacts within 1.17 times their covalent radii and 0.7 Å of both atoms' shortest: N–Na 6.7 per nm² at 2.46–2.52 Å, Nb–S 5.1 per nm² at 2.71–2.90 Å", "structure": {"cell_A": [[0.0, 6.476, 0.0], [-9.158, 0.0, 0.0], [0.0, 0.0, 43.2]], "symbols": "Na Na S Na Na S Na Na S Na Na S Na Na S Na Na S Na Na S Na Na S Na Na S Na Na S Na Na S Na Na S Na Na S Na Na S Na Na S Na Na S Nb N Nb N Nb N Nb N Nb N Nb N Nb N Nb N Nb N Nb N Nb N Nb N Nb N Nb N Nb N Nb N Nb N Nb N Nb N Nb N Nb N Nb N Nb N Nb N Nb N Nb N Nb N Nb N Nb N Nb N Nb N Nb N Nb N Nb N Nb N Nb N", "substrate_atoms": 48, "positions_from_the_learned_potential_A": [[-4.58, 4.72, 6.82], [-4.58, 1.75, 6.81], [-2.28, 3.24, 6.84], [-2.29, 1.63, 9.07], [-2.29, 4.85, 9.07], [-4.58, 0.0, 8.99], [-4.58, 4.86, 11.34], [-4.58, 1.62, 11.34], [-2.29, 3.24, 11.34], [-2.29, 1.62, 13.63], [-2.29, 4.86, 13.63], [-4.58, 0.0, 13.63], [-4.58, 4.86, 15.92], [-4.58, 1.62, 15.92], [-2.29, 3.24, 15.92], [-2.29, 1.62, 18.21], [-2.29, 4.86, 18.21], [-4.58, 0.0, 18.21], [-4.58, 4.85, 20.49], [-4.59, 1.63, 20.48], [-2.3, 3.24, 20.51], [-2.23, 1.57, 22.68], [-2.2, 4.89, 22.7], [-4.59, 0.0, 22.8], [-9.15, 4.72, 6.82], [-9.16, 1.75, 6.81], [-6.86, 3.24, 6.84], [-6.87, 1.63, 9.07], [-6.87, 4.85, 9.07], [-0.0, 0.0, 8.99], [-9.16, 4.86, 11.34], [0.0, 1.62, 11.34], [-6.87, 3.24, 11.34], [-6.87, 1.62, 13.63], [-6.87, 4.86, 13.63], [0.0, 0.0, 13.63], [0.0, 4.86, 15.92], [-9.16, 1.62, 15.92], [-6.87, 3.24, 15.92], [-6.87, 1.62, 18.21], [-6.87, 4.86, 18.21], [0.0, 0.0, 18.21], [-0.01, 4.83, 20.39], [-0.0, 1.66, 20.39], [-6.87, 3.24, 20.52], [-6.95, 1.57, 22.69], [-6.98, 4.88, 22.71], [-0.01, 0.02, 22.56], [-7.66, 4.54, 36.13], [-0.03, 2.93, 36.39], [-0.03, 2.93, 34.2], [-7.66, 4.55, 34.03], [-7.67, 4.54, 31.87], [-0.03, 2.92, 31.87], [-0.03, 3.31, 29.79], [-7.65, 4.94, 29.64], [-7.61, 4.79, 27.36], [-0.03, 3.28, 27.56], [-0.02, 3.25, 25.42], [-7.63, 4.87, 25.14], [-4.61, 4.54, 36.13], [-6.13, 2.93, 36.39], [-6.14, 2.93, 34.2], [-4.61, 4.55, 34.03], [-4.61, 4.54, 31.87], [-6.14, 2.92, 31.87], [-6.24, 3.25, 29.77], [-4.62, 4.81, 29.68], [-4.62, 4.9, 27.44], [-6.11, 3.13, 27.58], [-6.19, 3.22, 25.52], [-4.61, 4.69, 25.27], [-1.55, 4.54, 36.13], [-3.08, 2.93, 36.39], [-3.08, 2.93, 34.2], [-1.56, 4.55, 34.03], [-1.56, 4.54, 31.87], [-3.09, 2.92, 31.87], [-2.98, 3.25, 29.78], [-1.58, 4.93, 29.64], [-1.61, 4.79, 27.35], [-3.12, 3.14, 27.58], [-3.01, 3.22, 25.51], [-1.57, 4.87, 25.13], [-7.66, 1.31, 36.13], [-0.03, 6.17, 36.39], [-0.03, 6.17, 34.2], [-7.66, 1.31, 34.03], [-7.67, 1.3, 31.87], [-0.03, 6.16, 31.87], [-0.04, 0.0, 29.76], [-7.7, 1.61, 29.63], [-7.79, 1.58, 27.33], [-0.04, 6.35, 27.47], [-0.04, 0.11, 25.21], [-7.61, 1.61, 25.12], [-4.61, 1.31, 36.13], [-6.13, 6.17, 36.39], [-6.14, 6.17, 34.2], [-4.61, 1.31, 34.03], [-4.61, 1.3, 31.87], [-6.14, 6.16, 31.87], [-6.06, 0.06, 29.76], [-4.61, 1.76, 29.72], [-4.61, 1.42, 27.54], [-6.24, 6.47, 27.54], [-5.97, 6.41, 25.41], [-4.61, 1.67, 25.41], [-1.55, 1.31, 36.13], [-3.08, 6.17, 36.39], [-3.08, 6.17, 34.2], [-1.56, 1.31, 34.03], [-1.56, 1.3, 31.87], [-3.09, 6.16, 31.87], [-3.16, 0.06, 29.76], [-1.53, 1.62, 29.62], [-1.45, 1.58, 27.33], [-2.99, 6.46, 27.54], [-3.25, 6.41, 25.4], [-1.6, 1.62, 25.1]], "relaxed_positions_A": [[-4.58, 4.72, 6.82], [-4.58, 1.75, 6.81], [-2.28, 3.24, 6.84], [-2.29, 1.63, 9.07], [-2.29, 4.85, 9.07], [-4.58, 0.0, 8.99], [-4.58, 4.86, 11.34], [-4.58, 1.62, 11.34], [-2.29, 3.24, 11.34], [-2.29, 1.62, 13.63], [-2.29, 4.86, 13.63], [-4.58, 0.0, 13.63], [-4.58, 4.86, 15.92], [-4.58, 1.62, 15.92], [-2.29, 3.24, 15.92], [-2.29, 1.62, 18.21], [-2.29, 4.86, 18.21], [-4.58, 0.0, 18.21], [-4.58, 4.84, 20.56], [-4.58, 1.62, 20.55], [-2.3, 3.24, 20.51], [-2.2, 1.56, 22.79], [-2.15, 4.88, 22.76], [-4.58, -0.02, 22.88], [-9.15, 4.72, 6.82], [-9.16, 1.75, 6.81], [-6.86, 3.24, 6.84], [-6.87, 1.63, 9.07], [-6.87, 4.85, 9.07], [-0.0, 0.0, 8.99], [-9.16, 4.86, 11.34], [0.0, 1.62, 11.34], [-6.87, 3.24, 11.34], [-6.87, 1.62, 13.63], [-6.87, 4.86, 13.63], [0.0, 0.0, 13.63], [0.0, 4.86, 15.92], [-9.16, 1.62, 15.92], [-6.87, 3.24, 15.92], [-6.87, 1.62, 18.21], [-6.87, 4.86, 18.21], [0.0, 0.0, 18.21], [-0.0, 4.84, 20.44], [-0.0, 1.66, 20.44], [-6.86, 3.24, 20.51], [-6.96, 1.56, 22.79], [-7.01, 4.87, 22.77], [-0.0, 0.03, 22.61], [-7.63, 4.63, 36.18], [0.0, 3.01, 36.45], [-0.0, 3.01, 34.26], [-7.63, 4.63, 34.09], [-7.64, 4.63, 31.93], [-0.01, 3.01, 31.93], [-0.01, 3.26, 29.78], [-7.6, 4.89, 29.66], [-7.49, 4.73, 27.39], [-0.01, 3.26, 27.55], [-0.01, 3.24, 25.48], [-7.63, 4.86, 25.15], [-4.58, 4.63, 36.18], [-6.1, 3.01, 36.45], [-6.11, 3.01, 34.26], [-4.58, 4.63, 34.09], [-4.59, 4.63, 31.93], [-6.11, 3.01, 31.93], [-6.28, 3.25, 29.83], [-4.58, 4.71, 29.73], [-4.59, 4.72, 27.53], [-6.12, 3.03, 27.62], [-6.26, 3.19, 25.54], [-4.59, 4.52, 25.28], [-1.53, 4.63, 36.18], [-3.05, 3.01, 36.45], [-3.06, 3.01, 34.26], [-1.53, 4.63, 34.09], [-1.53, 4.63, 31.93], [-3.06, 3.01, 31.93], [-2.89, 3.25, 29.83], [-1.57, 4.9, 29.66], [-1.67, 4.73, 27.39], [-3.05, 3.03, 27.62], [-2.91, 3.2, 25.54], [-1.54, 4.86, 25.15], [-7.63, 1.39, 36.18], [0.0, 6.25, 36.45], [-0.0, 6.25, 34.26], [-7.63, 1.4, 34.09], [-7.64, 1.39, 31.93], [-0.01, 6.25, 31.93], [-0.01, -0.18, 29.77], [-7.66, 1.5, 29.72], [-7.82, 1.45, 27.47], [-0.01, 6.19, 27.51], [-0.0, 0.06, 25.32], [-7.58, 1.53, 25.23], [-4.58, 1.39, 36.18], [-6.1, 6.25, 36.45], [-6.11, 6.25, 34.26], [-4.58, 1.4, 34.09], [-4.59, 1.39, 31.93], [-6.11, 6.25, 31.93], [-5.93, 0.03, 29.78], [-4.58, 1.78, 29.81], [-4.58, 1.51, 27.64], [-6.14, 6.43, 27.59], [-5.9, 6.3, 25.46], [-4.58, 1.59, 25.55], [-1.53, 1.39, 36.18], [-3.05, 6.25, 36.45], [-3.06, 6.25, 34.26], [-1.53, 1.4, 34.09], [-1.53, 1.39, 31.93], [-3.06, 6.25, 31.93], [-3.24, 0.03, 29.78], [-1.51, 1.5, 29.72], [-1.35, 1.45, 27.47], [-3.03, 6.43, 27.59], [-3.27, 6.3, 25.46], [-1.59, 1.53, 25.23]], "largest_force_eV_per_A": 0.075}, "run_times": ["structure search with the learned potential PET-MAD and D3 (120 atoms): 176 s on 16 vCPUs (AMD EPYC).", "r²SCAN+rVV10 potentials and edges of a bulk crystal in our DFT code (3 atoms): 4 s on 16 vCPUs (AMD EPYC).", "HSE06 band edges of a bulk crystal in our DFT code (3 atoms): 6 s on 16 vCPUs (AMD EPYC).", "r²SCAN+rVV10 relaxation of a slab in our DFT code, 4 runs (48 to 120 atoms): 43 to 671 s each on 16 vCPUs (AMD EPYC, Intel Xeon).", "r²SCAN+rVV10 single point of a slab in our DFT code, 3 runs (48 to 120 atoms): 49 to 160 s each on 16 vCPUs (AMD EPYC)."]}